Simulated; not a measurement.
{"property": "segregation of a dopant, solute or vacancy to a planar fault", "host": "Mo", "host_structure": "bcc", "fault": "top of the slip by 1/2[1 -1 1] on (1 1 0)", "guest": "a vacancy of Mo", "series": ["Guests on sites of Mo at the top of the slip by 1/2[1 -1 1] on (1 1 0) in bcc Mo"], "definition": "A segregation energy is that of the cell with the guest at a site, less that with it at the reference, 10.1 Å from the fault's middle. A negative one means that the fault binds the guest. The crystal has slipped by 0.50 of the vector, where its energy is highest, so a negative one lowers the barrier to slip.", "method": "r²SCAN, with plane waves and PAW, in a fixed periodic cell of 120 sites, in which the faults lie 22 Å apart and the guest 8.9 Å from its images. The learned potential PET-MAD, which knows no charge, relaxed 15 starts, with the guest or its neighbours pushed off each site. r²SCAN relaxed every atom, from each ideal site, keeping each start's symmetry, with each atomic plane's centre held sideways. The plane waves faded out smoothly about a cutoff of 450 eV, with Gaussian smearing of 0.2 eV, and energies are taken to zero width. It was relaxed on 4×3×1 k-points, and its energy is on 7×6×2 (generalised). The DFT code's search for lower electronic states ran on each final structure, on the coarser mesh, and included magnetic ones. PBEsol and RPBE repeated the main sites as single points on r²SCAN's structures, at 300 and 300 eV. The structures were scaled by 0.993 for PBEsol and 1.008 for RPBE, which brings the pure host to that functional's own volume. There is no spin–orbit coupling, and no vibration or temperature. Neighbours are listed out to 3.33 Å, or to 1.22 times the nearest one's distance if that is more.", "known_errors": "These segregation energies haven't been checked against measurements. Wider or longer cells, or denser k-meshes, moved the energies of ten substitutional solutes in nonmagnetic elemental metals by 0.005 eV (5%) on average, and at most by 0.02. Larger cells weren't tried in compounds. A search with three times the starts and no symmetry changed one of 13 cases drawn at random, none of them an interstitial, by over 0.01 eV. That was Ni in TiN, by 0.06, which can leave its site in several directions. A metal's expansion is an estimate, corrected by the finer mesh's stress and a guessed stiffness, and can differ by 0.05 Å from its relaxed structure's.", "segregation_energy_on_the_site_nearest_the_fault's_middle_eV": {"r2SCAN": -0.801, "PBEsol": -0.672, "RPBE": -0.668}, "agreement": "The methods agree on the sign. They span 0.133, or 19% of their mean size.", "sites": [{"height_ang": -1.21, "segregation_energy_eV": {"r2SCAN": -0.801, "PBEsol": -0.672, "RPBE": -0.668}, "r2SCAN": {"without_the_guest": {"neighbours_ang": "2 Mo at 2.723, 4 Mo at 2.729, 2 Mo at 2.787, 2 Mo at 3.145, 2 Mo at 3.151", "bader_charge_e": -0.01}, "neighbours_ang": "3 Mo at 2.668, 1 Mo at 2.679, 3 Mo at 2.691, 1 Mo at 2.694, 2 Mo at 3.104, 2 Mo at 3.133", "segregation_on_the_coarser_mesh_eV": -0.821}}, {"height_ang": -3.44, "segregation_energy_eV": {"r2SCAN": -0.085, "PBEsol": -0.022, "RPBE": -0.038}, "r2SCAN": {"without_the_guest": {"neighbours_ang": "4 Mo at 2.723, 4 Mo at 2.729, 4 Mo at 3.146, 2 Mo at 3.151", "bader_charge_e": 0.0}, "neighbours_ang": "2 Mo at 2.681, 2 Mo at 2.703, 3 Mo at 2.713, 1 Mo at 2.718, 2 Mo at 3.085, 2 Mo at 3.109, 2 Mo at 3.137", "segregation_on_the_coarser_mesh_eV": -0.104}}, {"height_ang": -5.66, "segregation_energy_eV": {"r2SCAN": 0.02}, "r2SCAN": {"without_the_guest": {"neighbours_ang": "2 Mo at 2.723, 6 Mo at 2.729, 2 Mo at 3.146, 4 Mo at 3.152", "bader_charge_e": 0.0}, "neighbours_ang": "2 Mo at 2.696, 4 Mo at 2.713, 2 Mo at 2.716, 2 Mo at 3.099, 2 Mo at 3.111, 2 Mo at 3.134", "segregation_on_the_coarser_mesh_eV": 0.02}}, {"height_ang": -7.89, "segregation_energy_eV": {"r2SCAN": 0.017}, "r2SCAN": {"without_the_guest": {"neighbours_ang": "8 Mo at 2.729, 6 Mo at 3.151", "bader_charge_e": 0.0}, "neighbours_ang": "6 Mo at 2.710, 2 Mo at 2.715, 4 Mo at 3.109, 2 Mo at 3.131", "segregation_on_the_coarser_mesh_eV": 0.002}}, {"height_ang": -10.11, "role": "the reference", "stands_at_eV": 0.0, "r2SCAN": {"without_the_guest": {"neighbours_ang": "8 Mo at 2.729, 6 Mo at 3.151", "bader_charge_e": 0.0}, "neighbours_ang": "2 Mo at 2.707, 6 Mo at 2.713, 4 Mo at 3.108, 2 Mo at 3.133"}}], "relaxation_volume_at_the_reference_from_the_cell's_pressure_r2SCAN_ang3": -5.8, "clean_fault_r2SCAN": {"energy_mJ_per_m2": 1555, "expansion_along_the_normal_ang": 0.18, "volume_for_each_site_ang3": 15.77}, "perfect_crystal_r2SCAN": {"space_group": "Im-3m (229)", "unstrained_cell_to_which_the_indices_refer": {"a_ang": 3.151, "b_ang": 3.151, "c_ang": 3.151, "alpha": 90.0, "beta": 90.0, "gamma": 90.0}, "bulk_modulus_at_fixed_shape_and_sites_GPa": 272}, "structures_r2SCAN": {"about": "The atoms are those nearest the guest, in Å from it, with z along the fault's normal.", "cell_ang": [[7.277, -5.145, 0.0], [1.819, 10.291, 0.0], [0.455, -1.286, 22.457]], "at_a_height_of_-1.21_ang": ["Mo 1.344 -0.013 2.302", "Mo -0.890 2.516 -0.004", "Mo -1.346 0.016 2.305", "Mo 0.893 -2.525 -0.007", "Mo 2.689 -0.001 0.039", "Mo -2.691 0.003 0.044", "Mo -0.909 -1.281 -2.187", "Mo 0.907 1.281 -2.189", "Mo -1.787 1.265 -2.198", "Mo 1.788 -1.266 -2.199", "Mo -1.810 -2.556 -0.006", "Mo 1.809 2.558 -0.008", "Mo -0.468 -2.604 2.432", "Mo 0.466 2.607 2.430", "Mo 2.267 -2.545 2.392", "Mo -2.269 2.546 2.395", "Mo 0.000 0.000 -4.432", "Mo 3.641 1.279 -2.202", "Mo -0.004 3.858 -2.204", "Mo 0.003 -3.857 -2.205", "Mo -3.643 -1.279 -2.202", "Mo -3.636 2.575 -0.032", "Mo 3.185 2.571 2.416", "Mo 4.087 0.009 2.428", "Mo -3.183 -2.575 2.418", "Mo -0.455 1.277 4.608", "Mo 0.455 -1.278 4.608"], "at_the_reference": ["Mo 0.906 1.281 2.205", "Mo -0.906 -1.281 2.207", "Mo 0.906 1.282 -2.210", "Mo 0.909 -2.556 -0.001", "Mo -0.909 -1.283 -2.210", "Mo -0.909 2.557 0.000", "Mo 2.714 -0.003 -0.002", "Mo -2.715 0.003 0.000", "Mo -1.796 1.271 2.195", "Mo 1.796 -1.272 2.195", "Mo -1.795 1.271 -2.197", "Mo 1.797 -1.271 -2.196", "Mo -1.807 -2.558 -0.001", "Mo 1.809 2.558 -0.001", "Mo 0.001 0.000 -4.440", "Mo 0.000 0.000 4.442", "Mo 3.638 1.281 2.214", "Mo -0.003 3.857 2.213", "Mo -3.637 -1.282 -2.216", "Mo 0.004 -3.857 2.213", "Mo -3.638 -1.282 2.214", "Mo -0.003 3.857 -2.215", "Mo 0.004 -3.857 -2.216", "Mo 3.638 1.282 -2.216", "Mo -3.637 2.573 0.000"]}, "run_times": ["r²SCAN relaxation of the perfect crystal, in the DFT code (1 atoms): 13 s on 8 vCPUs (AMD EPYC).", "r²SCAN single points of the perfect crystal, in the DFT code (10 atoms): 82 s on 8 vCPUs (AMD EPYC).", "r²SCAN relaxations and single points along a slip, in the DFT code (10 atoms): 1,217 s on 16 vCPUs (AMD EPYC).", "a search of a guest's sites and forms on the learned potential PET-MAD (120 atoms): 23 s on 16 vCPUs (AMD EPYC).", "r²SCAN runs of the wide cell without a guest, in the DFT code, 2 runs (120 atoms): 424 to 1,211 s each on 16 vCPUs (AMD EPYC).", "r²SCAN relaxation and single point of a guest at one site, in the DFT code, 5 runs (119 atoms): 2,193 to 2,490 s each on 16 vCPUs (AMD EPYC, Intel Xeon).", "PBEsol search for the perfect crystal's volume, in the DFT code (1 atoms): 5 s on 8 vCPUs (AMD EPYC).", "PBEsol single points on r²SCAN's structures, in the DFT code, 3 runs (119 atoms): 553 to 774 s each on 16 vCPUs (AMD EPYC, Intel Xeon).", "RPBE search for the perfect crystal's volume, in the DFT code (1 atoms): 6 s on 8 vCPUs (AMD EPYC).", "RPBE single points on r²SCAN's structures, in the DFT code, 3 runs (119 atoms): 518 to 800 s each on 16 vCPUs (AMD EPYC)."]}